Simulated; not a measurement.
{"series": "Pairs of Be on a site of Ga with a defect on a site of Ga in β-Ga2O3, at the charge -2", "what_changes": "the partner", "about": "These values are gathered from the members' own records, and the series may have further members that aren't given here. A pair of members is compared in the methods that have both. The methods disagree on it if two put it in opposite orders, each by more than any stated margin, and it's otherwise too close to tell if one is within that margin. Signs are counted likewise. A percentage is null where the mean size is within the margin. Agreement between methods doesn't show that they're right.", "quantities": [{"quantity": "the relaxation volume with the Fermi level tied to the valence band's edge, in Å³", "methods_and_checks": ["Plane-wave PAW DFT, from supercells' stresses, with each method on its own lattice. Against measurements, and as a share of their mean size, HSE06 missed the volumes of 12 dopants in Si, Ge, GaAs and diamond by 20% on average, the pressure shifts of 16 levels in Si, Ge, GaAs and InP by 19%, and the traceless dipoles of 6 defects in Si and diamond by 26%, with every clear sign right. Most of those levels' shifts are largely the band's own. No other host was checked, and so no oxide or nitride."], "members": [{"member": "Ca on a site of Ga", "note": "In the search this pair lay above its separated parts at every Fermi level, so it isn't bound, and would last only while they can't move.", "HSE06": 6.0, "DD-r²SCAN": 5.9, "r²SCAN": 6.1}, {"member": "Li on a site of Ga", "HSE06": -2.5, "DD-r²SCAN": -2.6, "r²SCAN": -2.9}, {"member": "Mg on a site of Ga", "note": "In the search this pair lay above its separated parts at every Fermi level, so it isn't bound, and would last only while they can't move.", "HSE06": -3.1, "DD-r²SCAN": -3.1, "r²SCAN": -3.0}, {"member": "Zn on a site of Ga", "note": "In the search this pair lay above its separated parts at every Fermi level, so it isn't bound, and would last only while they can't move.", "HSE06": -2.2, "DD-r²SCAN": -2.3, "r²SCAN": -2.3}], "agreement": {"margin": 0.7, "all methods": {"on_each_member's_sign": {"agree": 4, "disagree": 0}, "on_each_pair's_order": {"agree": 3, "disagree": 0, "too_close_to_tell": 3}}, "DD-r²SCAN against HSE06": {"on_each_member's_sign": {"agree": 4, "disagree": 0}, "on_each_pair's_order": {"agree": 4, "disagree": 0, "too_close_to_tell": 2}, "mean_difference": -0.075, "mean_absolute_difference_as_percent_of_the_mean_size": 2.2, "mean_absolute_difference_in_changes_between_members_as_percent_of_their_mean_size": 1.1}, "r²SCAN against HSE06": {"on_each_member's_sign": {"agree": 4, "disagree": 0}, "on_each_pair's_order": {"agree": 3, "disagree": 0, "too_close_to_tell": 3}, "mean_difference": -0.075, "mean_absolute_difference_as_percent_of_the_mean_size": 5.1, "mean_absolute_difference_in_changes_between_members_as_percent_of_their_mean_size": 6.2}}}]}